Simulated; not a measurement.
{"formula": "Cu2CrS4", "space_group": "I-42m", "property": "Seebeck coefficient against doping and temperature", "of": {"carriers": "electrons"}, "method": {"name": "Boltzmann equation at a constant relaxation time, on HSE06's bands with spin–orbit coupling, as our own script fitted them to its levels and r²SCAN's", "program": "The DFT code and BoltzTraP2 26.3.1", "known_error": "In our tests on 16 doped crystals with gaps under 1 eV in r²SCAN, it missed 66 measured coefficients by 20 μV/K in the median, and nine in ten by under 70."}, "notes": ["BoltzTraP2 interpolated the bands from 159 k-points that symmetry leaves distinct, and misses further points near the edges by about 2 meV.", "Each mass is that of one parabolic band with as many electrons and the same conductivity or Seebeck coefficient. Those are of the electrons alone, and count the undoped crystal's own among them.", "The values without an axis are for grains of all orientations side by side.", "While one sign of carrier conducts, the coefficient depends on how the relaxation time changes with energy, and not on its length. The second set of values has scattering in proportion to the density of states, which in doped crystals missed measurements by more, nearly always falling short, and sometimes had the wrong sign.", "Doping only moves the Fermi level in the static crystal's bands, which is crude at 10²¹ per cm³. Phonon drag and polarons are left out, and whether the crystal can be so doped or so heated isn't calculated.", "The remaining notes are on the crystal's structure and ground state.", "r²SCAN+rVV10 puts Cu's and Ag's filled d levels too high, so such a compound's gap is typically 0.6 to 1.1 eV too narrow, and can close."], "caution": "Some of these results are doubtful; see the notes after them.", "structure": {"cell": {"a": 5.217, "c": 9.947}, "sites": [["Cu", "4c", 0, 0.5, 0], ["Cr", "2a", 0, 0, 0], ["S", "8i", 0.2299, 0.2299, 0.1286]], "relaxed_in": "r²SCAN+rVV10", "starting_structure": "a guess, made by putting other elements into another crystal's structure, and relaxing or resizing it with learned potentials"}, "values": {"net_doping_per_cm3": [1e+18, 1e+19, 1e+20, 1e+21], "seebeck_coefficient_microvolt_per_K": {"300 K": [-592, -396, -218, -112], "600 K": [-745, -547, -354, -186], "900 K": [-326, -605, -416, -228]}, "seebeck_coefficient_with_scattering_by_density_of_states_microvolt_per_K": {"300 K": [-500, -304, -123, -23], "600 K": [-622, -424, -231, -76], "900 K": [14, -488, -309, -133]}, "seebeck_coefficient_by_axis_microvolt_per_K": {"a": {"300 K": [-602, -406, -230, -121], "600 K": [-756, -558, -365, -192], "900 K": [-240, -608, -422, -231]}, "c": {"300 K": [-574, -377, -196, -88], "600 K": [-717, -519, -327, -168], "900 K": [-655, -596, -402, -219]}}, "conductivity_over_relaxation_time_1e18_per_ohm_m_s": {"300 K": [0.014, 0.14, 1.3, 10], "600 K": [0.01, 0.1, 0.99, 8.8], "900 K": [0.012, 0.079, 0.77, 7.1]}, "conductivity_over_relaxation_time_by_axis_1e18_per_ohm_m_s": {"a": {"300 K": [0.013, 0.13, 1.3, 11], "600 K": [0.011, 0.11, 1.1, 9.7], "900 K": [0.015, 0.087, 0.85, 8.0]}, "c": {"300 K": [0.015, 0.15, 1.4, 8.3], "600 K": [0.009, 0.09, 0.87, 6.8], "900 K": [0.0076, 0.063, 0.62, 5.4]}}, "undoped_seebeck_coefficient_microvolt_per_K": {"600 K": 538, "900 K": 428}, "undoped_seebeck_coefficient_with_scattering_by_density_of_states_microvolt_per_K": {"600 K": 696, "900 K": 577}, "undoped_seebeck_coefficient_by_axis_microvolt_per_K": {"a": {"600 K": 664, "900 K": 491}, "c": {"600 K": -630, "900 K": -134}}, "undoped_conductivity_over_relaxation_time_1e18_per_ohm_m_s": {"600 K": 0.00017, "900 K": 0.013}, "undoped_conductivity_over_relaxation_time_by_axis_1e18_per_ohm_m_s": {"a": {"600 K": 0.00023, "900 K": 0.018}, "c": {"600 K": 4.9e-05, "900 K": 0.004}}, "undoped_carriers_of_each_sign_per_cm3": {"600 K": 4200000000000000.0, "900 K": 3.7e+17}, "fermi_level_above_the_conduction_band_bottom_eV": {"300 K": [-0.11, -0.05, 0.02, 0.12], "600 K": [-0.3, -0.18, -0.06, 0.09], "900 K": [-0.51, -0.34, -0.16, 0.03]}, "conductivity_mass_in_electron_masses": {"300 K": [2.1, 2.1, 2.2, 2.7], "600 K": [2.8, 2.8, 2.8, 3.2], "900 K": [3.6, 3.6, 3.6, 3.9]}, "seebeck_mass_in_electron_masses": {"300 K": [2.1, 2.2, 2.4, 4.1], "600 K": [3.5, 3.5, 3.6, 4.2], "900 K": [3.9, 3.9, 3.9, 4.1]}, "highest_power_factor_over_relaxation_time_1e10_W_per_m_K2_s": {"300 K": 13, "600 K": 30, "900 K": 37}, "doping_at_that_power_factor_per_cm3": {"300 K": 1e+21, "600 K": 1e+21, "900 K": 1e+21}, "seebeck_coefficient_at_that_power_factor_microvolt_per_K": {"300 K": -112, "600 K": -186, "900 K": -228}, "gap_of_these_bands_eV": 1.15}, "ground_state": {"method": "r²SCAN+rVV10", "program": "dft", "energy_above_hull_meV_per_atom": 146, "magnetic_order": "none"}, "notes_on_the_results": {"notes": ["The bands are r²SCAN's, corrected by a fit to HSE06's own levels at 56 k-points. Near the edges the fit misses a point that is left out of it by about 8 meV, on average.", "The bands have a gap of 1.15 eV, against a gap of 0.39 eV in r²SCAN with spin–orbit coupling.", "Within 0.3 eV of their bottom, the conduction bands have minima at the zone-boundary point k = (0, 0, 1) (one valley), at the zone-boundary point k = (0, 0, 1) (one valley, 0.09 eV higher) and at the zone-boundary point k = (0.5, 0.5, 0) (2 valleys, 0.27 eV higher). Here k is in the reciprocal axes of the conventional cell. Valleys with a barrier of under 15 meV between them count as one.", "The undoped crystal's own electrons and holes change the coefficient by 10 μV/K or more up to 10¹⁸ per cm³ at 900 K, and the second set's often at heavier doping and lower temperature too. Those values hang on the gap, and on giving electrons and holes the same relaxation time.", "The undoped values hang on the gap, and the coefficient above all on the assumption that electrons and holes have the same relaxation time. At 600 K they hold only for a perfect crystal, since a real one's defects can outnumber so few carriers. At 600 K the coefficient can be tens of μV/K off, since the sums count no state over 18 kT from the Fermi level. At 300 K the gap is too wide for the sums to give them.", "The highest power factor is sought among the dopings of 10¹⁷ to 10²¹ per cm³ that give the coefficient the carriers' own sign, and leave the Fermi level within 0.5 eV of the gap. At 300, 600 and 900 K it is still rising at one of those limits."]}, "run_times": {"this_property": ["r²SCAN single point, 2 runs (7 atoms): 6 s (75 k-points) and 14 s (288 k-points) on 4 vCPUs (AMD EPYC).", "r²SCAN single point with band energies, 2 runs (7 atoms, 200 k-points): 13 s (bands at 8 k-points) and 20 s (bands at 90 k-points) on 4 vCPUs (AMD EPYC).", "r²SCAN+SOC single point with band energies, 3 runs (7 atoms, 128 k-points): from 16 s (bands at 38 k-points) to 23 s (bands at 117 k-points) on 16 vCPUs (Intel Xeon), summing to 55 s.", "r²SCAN+SOC single point with band energies, 3 runs (7 atoms, 128 k-points): from 14 s (bands at 4 k-points) to 38 s (bands at 9 k-points) on 4 vCPUs (Intel Xeon), summing to 67 s.", "Gaussian-process model of a hybrid's correction to the bands, 3 runs: 2 s each on 4 vCPUs (Intel Xeon), summing to 6 s.", "HSE06+SOC single point with band energies, 2 runs (7 atoms, 32 k-points, light settings): 41 s (bands at 20 k-points) and 55 s (bands at 28 k-points) on 16 vCPUs (AMD EPYC).", "BoltzTraP2, band interpolation and Boltzmann transport (7 atoms, 16 bands, 159 irreducible k-points): 7 s on 4 vCPUs (Intel Xeon).", "BoltzTraP2, band interpolation and search for valleys (7 atoms, 16 bands, 159 irreducible k-points): 3 s on 4 vCPUs (Intel Xeon).", "Together these used 49 vCPU-minutes."]}}